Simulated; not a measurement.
{"formula": "Cs3YTa2O8", "space_group": "P-3m1", "property": "Bader charges", "method": {"name": "r²SCAN, with Bader's analysis of the density", "program": "our DFT code", "known_error": "In our tests on over 100 crystals, our DFT code's and VASP's mean charges of an element differed by 0.01 e in the median, and by about 0.3 e at most, in perchlorates, where our DFT code's match a calculation with all the electrons."}, "notes": ["Sites are numbered by element in the order of the structure's list, and are given only where an element's atoms differ by 0.05 e or more.", "A Bader charge is not an oxidation state: in a salt it's usually smaller, and in an alloy it also counts how the atoms share the space.", "Our own script averages the atoms' charges, and gives any maximum of the density on a bond between two like atoms of a non-metal or metalloid to those atoms.", "The values leave out spin–orbit coupling.", "The remaining notes are on the crystal's structure and ground state.", "In a wide-gap oxide of Ti, V, Nb, Ta, Mo or W, the gap in r²SCAN is typically 0 to 15% below the measured edge of absorption, by our tests."], "values": {"mean_charges_e": {"Cs": 0.86, "Y": 2.32, "Ta": 2.75, "O": -1.3}, "charges_of_unlike_sites_e": {"Cs1": 0.89, "Cs2": 0.84, "O1": -1.23, "O2": -1.32}, "mean_basin_volumes_Å3": {"Cs": 34.9, "Y": 12.7, "Ta": 11.6, "O": 18.6}}, "structure": {"cell": {"a": 6.303, "c": 8.402}, "sites": [["Cs", "1a", 0, 0, 0], ["Cs", "2d", "1/3", "2/3", 0.2776], ["Y", "1b", 0, 0, 0.5], ["Ta", "2d", "1/3", "2/3", 0.7259], ["O", "2d", "1/3", "2/3", 0.9406], ["O", "6i", 0.1707, 0.8293, 0.6556]], "relaxed_in": "r²SCAN", "starting_structure": "a guess, made by putting other elements into a known structure and scaling its cell"}, "ground_state": {"method": "r²SCAN", "program": "our DFT code", "energy_above_hull_meV_per_atom": 24, "magnetic_order": "none"}, "run_times": {"this_property": ["Our DFT code, r²SCAN single point with Bader charges (14 atoms, 144 k-points): 29 s on 4 vCPUs (Intel Xeon)."]}}